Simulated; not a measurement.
{"material": "SiO₂ on Si(001), abrupt model", "what": "A dielectric film's permittivity, and the inverse capacitance of its ideal interface, calculated in r²SCAN+rVV10", "check_against_measurements": "Neither the interface capacitance nor the permittivity was checked against measurements on such a channel. On six capacitors the same method's interface capacitance failed its check, doing worse than guessing. So it is only this model interface's, and shouldn't be taken for a real device's.", "starting_cell": "The slab has 29 Å of Si(001), at r²SCAN's lattice constant (a = 5.444 Å), under 15 Å of SiO₂. The oxide is one small network of SiO₄ tetrahedra, of about 2.2 g/cm³ on average, which stands in for the glass but repeats with the cell. The middle of its widest cage is about 2.9 Å from the nearest atom. No bond dangles, and hydrogen closes both outer faces. The cell has four Si atoms that bond both to O and to the semiconductor. They lie in one plane, and each has two O neighbours. Two O atoms each bridge two of them. It is from 288 networks that were annealed by switching bonds under a model of springs. Of the denser ones with this bonding, the learned potential PET-MAD picked and annealed four of low energy, and r²SCAN's energies chose among those. A real interface has many local structures, and this is only one. It was relaxed in r²SCAN with its top free. Two dozen coolings of 3 ps with PET-MAD, which began at 700 to 1900 K, reached no lower structure (by more than 0.015 eV, once r²SCAN had relaxed the nearest). Those r²SCAN runs were in the DFT code. The runs that made it aren't among those below.", "relaxation": "r²SCAN+rVV10 in the DFT code relaxed that cell again, to 0.01 eV/Å, on r²SCAN's lattice, at which it leaves the channel in slight tension (about 0.6% in Ge), with no spin and with only its lowest 3 Å held. No atom moved more than 0.25 Å. It wasn't searched for unstable modes.", "warnings": ["The channel is only about 2 to 3 nm thick, so it is a quantum well and not a wafer's inversion layer. The inverse capacitance includes the carriers' depth in it, and so depends on its thickness, on their sign and density, and on whether the interface holds them. In many such cells they spread through the whole well.", "The k-mesh is too coarse to resolve the subbands away from Γ, or any other valleys, and there is no spin–orbit coupling. Neither effect was tested.", "So small a cell of a glass gives only rough values."], "definitions": "The permittivity is along the film's normal. For a film of thickness t, 1/C per area is t/(ε ε₀) plus this one interface's inverse capacitance, and a capacitor's other interface adds its own. t counts from an arbitrary plane between the two sides, at the height 36.74 Å in the structure below, and each Å by which that plane is moved into the film adds 11.29/ε m²/F. A negative value only means that the film acts thinner than t. The added oxide thickness is the same quantity in Å of SiO₂. The channel's quantum capacitance is left out, and is a further term in series, which can be far larger.", "with_relaxed_ions": {"method": "r²SCAN+rVV10, on 4×4 k-points with 0.026 eV of Fermi–Dirac smearing. A charged sheet over the film draws in 3×10¹² electrons per cm², and the values come from a straight line through the potential's change in the film. The ions relax in its field, at 0 K, with the film free along its normal and in shear but clamped in its plane. Constant forces cancel those that the first relaxation left.", "program": "The DFT code (PAW, 500 eV)", "known_error": "The inverse capacitance depends on the model by several m²/F. Two of CaF₂ on Si(111), with 20 and 30 Å of Si, differ by 3.2. Four of SiO₂ on Si(001), with different bonding, were nearly 5 apart in a trial, which missed our bar of 2.9. The permittivity's error is unknown here. In thicker, unstrained crystalline films on metals it was a median of 4% from measurements, but four of five above 30 were 18 to 110% too high.", "warnings": ["Some of these results are doubtful; see the notes after them."], "why_null": "The film is too thin or uneven for one permittivity, which varies by 19% in its middle. The inverse capacitance's own estimated error is 4.7 m²/F.", "errors_from_the_lines_bend_and_any_leak_alone": {"permittivity": 0.7, "inverse_capacitance_m2_per_F": 5.0}, "static_permittivity": null, "inverse_interface_capacitance_m2_per_F": null, "added_oxide_thickness_A": null, "notes_on_the_results": {"warnings": ["The gate stack's results may be inaccurate because the permittivity varies by 19.3% near the middle of the film. Use a thicker film of one material."]}}, "with_frozen_ions": {"method": "r²SCAN+rVV10, on 4×4 k-points with 0.026 eV of Fermi–Dirac smearing. A charged sheet over the film draws in 3×10¹² electrons per cm², and the values come from a straight line through the potential's change in the film. The ions are frozen.", "program": "The DFT code (PAW, 500 eV)", "known_error": "The inverse capacitance depends on the model by several m²/F. Two of CaF₂ on Si(111), with 20 and 30 Å of Si, differ by 3.2. Four of SiO₂ on Si(001), with different bonding, were nearly 5 apart in a trial, which missed our bar of 2.9. The permittivity's error is unknown here. In thicker, unstrained crystalline films on metals it was 5% too high on average.", "warnings": ["Some of these results are doubtful; see the notes after them."], "why_null": "The film is too thin or uneven for one permittivity, which varies by 11% in its middle. The inverse capacitance's own estimated error is 4.7 m²/F.", "errors_from_the_lines_bend_and_any_leak_alone": {"permittivity": 0.2, "inverse_capacitance_m2_per_F": 5.0}, "electronic_permittivity": null, "inverse_interface_capacitance_m2_per_F": null, "added_oxide_thickness_A": null, "notes_on_the_results": {"warnings": ["The gate stack's results may be inaccurate because the permittivity varies by 11.2% near the middle of the film. Use a thicker film of one material."]}}, "structure": {"about": "As relaxed above.", "cell_in_the_plane_A": [[7.699, 0.0], [0.0, 7.699]], "symbols": "Si Si Si Si Si Si Si Si Si Si Si Si Si Si Si Si Si Si Si Si Si Si Si Si Si Si Si Si Si Si Si Si Si Si Si Si Si Si Si Si Si Si Si Si Si Si Si Si Si Si Si Si Si Si Si Si Si Si Si Si Si Si Si Si Si Si Si Si Si Si Si Si Si Si Si Si Si Si Si Si Si Si Si Si Si Si Si Si H H H H H H H H Si Si Si Si Si Si Si Si Si Si Si Si Si Si Si Si Si Si Si Si H H H H O O O O O O O O O O O O O O O O O O O O O O O O O O O O O O O O O O O O O O O O O O", "positions_A": "3.85 2.34 35.85; 3.92 5.50 35.94; 7.67 1.52 35.82; 0.00 6.08 35.94; 5.75 1.91 34.53; 5.80 5.78 34.58; 1.92 1.95 34.56; 1.96 5.79 34.65; 5.82 3.85 33.21; 5.73 7.68 33.19; 1.97 0.00 33.24; 1.89 3.89 33.24; 3.85 3.86 31.90; 3.84 7.68 31.82; 0.01 0.01 31.90; 0.01 3.88 31.83; 3.85 1.94 30.52; 3.84 5.75 30.50; 0.01 1.92 30.52; 0.00 5.81 30.50; 5.78 1.93 29.17; 5.78 5.78 29.15; 1.93 1.93 29.15; 1.92 5.78 29.14; 5.78 3.85 27.80; 5.77 0.01 27.80; 1.93 0.01 27.79; 1.92 3.85 27.79; 3.85 3.85 26.44; 3.85 0.01 26.43; 7.70 0.01 26.44; 7.70 3.85 26.43; 3.85 1.93 25.08; 3.85 5.78 25.08; 7.70 1.92 25.08; 7.70 5.78 25.08; 5.78 1.93 23.72; 5.78 5.78 23.72; 1.93 1.93 23.72; 1.93 5.78 23.73; 5.78 3.85 22.37; 5.78 0.00 22.36; 1.93 0.00 22.37; 1.93 3.85 22.37; 3.85 3.85 21.01; 3.85 0.00 21.01; 0.00 0.00 21.01; 0.00 3.85 21.01; 3.85 1.93 19.65; 3.85 5.78 19.65; 0.00 1.93 19.65; 0.00 5.78 19.65; 5.78 1.93 18.29; 5.78 5.78 18.29; 1.93 1.93 18.29; 1.93 5.78 18.29; 5.78 3.85 16.94; 5.78 0.00 16.94; 1.93 0.00 16.94; 1.93 3.85 16.94; 3.85 3.85 15.58; 3.85 0.00 15.58; 0.00 0.00 15.58; 0.00 3.85 15.58; 3.85 1.93 14.22; 3.85 5.78 14.22; 0.00 1.93 14.22; 0.00 5.78 14.22; 5.78 1.93 12.86; 5.78 5.78 12.86; 1.93 1.93 12.86; 1.93 5.78 12.86; 5.77 3.85 11.51; 5.77 0.00 11.51; 1.93 0.00 11.51; 1.93 3.85 11.51; 3.85 3.85 10.15; 3.85 0.00 10.15; 7.70 0.00 10.15; 7.70 3.85 10.15; 3.85 1.92 8.80; 3.85 5.77 8.80; 0.00 1.92 8.80; 0.00 5.77 8.80; 5.77 1.92 7.43; 5.77 5.77 7.43; 1.92 1.92 7.43; 1.92 5.77 7.43; 5.77 0.77 6.50; 5.77 3.08 6.50; 5.77 6.93 6.50; 5.77 4.62 6.50; 1.92 3.08 6.50; 1.92 0.77 6.50; 1.92 4.62 6.50; 1.92 6.93 6.50; 2.53 0.49 43.12; 2.19 3.42 42.79; 4.06 0.14 38.12; 5.53 4.36 40.06; 4.44 4.16 49.05; 5.06 4.58 43.00; 2.08 3.04 50.86; 2.51 4.14 39.87; 6.42 7.43 39.95; 1.61 7.66 50.51; 7.04 1.27 45.39; 1.22 6.66 45.55; 6.30 0.69 50.42; 7.57 4.07 44.52; 5.60 0.05 42.85; 5.02 1.44 47.71; 6.78 3.64 50.99; 0.09 3.74 38.08; 3.09 6.69 47.98; 1.78 7.21 40.19; 6.61 4.38 52.24; 2.32 3.12 52.30; 2.18 7.05 51.72; 5.20 7.56 50.92; 2.31 6.23 46.65; 3.24 3.88 50.10; 2.05 6.83 49.21; 1.94 0.08 41.68; 5.70 1.39 46.26; 6.33 2.09 51.24; 0.36 0.22 46.08; 2.29 3.22 41.18; 5.99 3.97 44.16; 5.44 6.15 42.97; 6.68 3.58 39.25; 7.69 7.60 50.63; 7.56 2.50 37.10; 2.91 0.16 39.25; 0.11 2.70 45.35; 6.10 1.02 48.84; 3.91 3.91 36.38; 7.70 7.67 36.38; 3.78 0.42 47.73; 0.30 7.54 39.63; 0.22 5.40 45.35; 6.64 0.68 43.92; 5.91 5.91 40.03; 3.49 4.28 43.28; 2.02 5.62 40.26; 6.13 0.44 41.38; 5.48 3.88 41.60; 0.63 3.69 50.51; 4.00 6.44 37.29; 2.12 1.49 50.37; 2.00 7.10 44.19; 3.78 1.39 37.16; 7.63 5.16 37.30; 4.19 5.56 48.31; 5.85 4.28 49.83; 0.81 4.17 43.20; 5.53 0.40 38.77; 4.50 2.95 47.98; 4.13 0.63 43.10; 1.59 3.60 38.66; 2.06 1.98 43.49; 4.06 4.11 39.42"}, "run_times": ["r²SCAN+rVV10 relaxation of the stack in the DFT code (162 atoms): 480 s on 32 vCPUs (AMD EPYC).", "r²SCAN+rVV10 gating of the stack with frozen ions in the DFT code (162 atoms): 673 s on 16 vCPUs (AMD EPYC).", "r²SCAN+rVV10 gating of the stack with relaxed ions in the DFT code (162 atoms): 1,460 s on 32 vCPUs (AMD EPYC)."]}